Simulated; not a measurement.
{"formula": "Sr10Pd", "space_group": "C2/m", "property": "magnetic ground state among collinear orders", "method": {"name": "r²SCAN", "program": "dft", "known_error": "On metals with no moment on V to Ni or in an f shell in our tests, it told rightly whether a magnet has a net moment or is an antiferromagnet in 4 of 7, gave moments to 7 of 18 that have no magnetic order, and made weak magnets' moments several times too large. Its competing phases and elements may have used any of our builds. Put on one zero, their energies agreed within 0.13 meV per atom in nine of ten, but about one magnetic run in fifty ended in another state."}, "notes": ["r²SCAN can give a metal moments that are too large, or that the real one lacks, and can choose the wrong order."], "caution": "Some of these results are doubtful; see the notes after them.", "values": {"magnetic_order": "ferromagnetic", "kind_of_order_is_decided_in_this_method": true, "net_moment_μB_per_formula_unit": 0.4, "magnetisation_T": 0.008, "spin_polarisation_at_fermi_level_percent": -11, "list_of_orders_from_another_structure_or_filling": [{"order": "parallel spins with another filling of the orbitals", "energy_meV_per_magnetic_atom": -79}, {"order": "parallel spins", "energy_meV_per_magnetic_atom": 0}, {"order": "no moments", "energy_meV_per_magnetic_atom": 53}]}, "structure": {"cell": {"a": 7.527, "b": 21.596, "c": 7.529, "beta": 109.79}, "sites": [["Sr", "4i", 0.2444, 0, 0.7559], ["Sr", "8j", 0.2471, 0.0989, 0.2473], ["Sr", "8j", 0.2488, 0.2995, 0.2503], ["Pd", "2a", 0, 0, 0]], "relaxed_in": "r²SCAN", "starting_structure": "a guess, made by putting other elements into another crystal's structure, and relaxing or resizing it with learned potentials"}, "ground_state": {"method": "r²SCAN", "program": "dft", "energy_above_hull_meV_per_atom": 0}, "notes_on_the_results": {"notes": ["By their coarse meshes of k-points, the list's energies can be several meV off.", "The runs in the list of orders had another structure, spin state or filling of the orbitals than the ground state, so their energies don't measure the coupling of its spins.", "The polarisation is averaged over about 0.1 eV, and is negative since it favours the minority spin.", "The moment lies between the atoms.", "This is the lowest state found from seven collinear starts. The list's distances and energies, per Pd, are from rougher runs with fewer k-points, on the structure to which parallel spins first relaxed. The lowest of them is this state.", "Parallel spins gain 85 meV per Pd by a distortion that changes the crystal's symmetry, to which an opposed start led. No other order was obtained there, so none is compared with it.", "A distortion to a lower symmetry shifts atoms by up to 0.02 Å, which is averaged out in the structure that is given."]}}